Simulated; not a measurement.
{"material": "amorphous Ge₁₃Si₁₀Se₇₇", "family": "chalcogenide glasses", "design": {"Ge": 13, "As": 0, "Sb": 0, "Si": 10, "Ga": 0, "chalcogens": {"Se": 100}}, "nominal_atomic_percent": {"Ge": 13, "Si": 10, "Se": 77.0}, "method": "One small cell of this glass, which a learned potential quenched from the melt. r²SCAN-D3 in the DFT code relaxed the atoms without spin, in a cell whose volume the potential had set, and HSE06 was run on the result. A gap lies between a cell's highest filled and lowest empty levels at Γ. The gap without tail states leaves about four orbitals per hundred atoms out of each band. The formation energy is from the elements' crystals, with no correction. The quench is many orders of magnitude faster than any real melt's, and the glass has no hydrogen or pores, so a deposited film may be denser or lighter. This composition may crystallise or unmix when it is really melted. In tests r²SCAN-D3 lowered the potential's resting cells by 20 to 75 meV/atom, so the potential's structures are approximate.", "check_against_measurements": "None of these values has been checked against measurements.", "atoms_in_the_cell": {"Ge": 10, "Se": 61, "Si": 8}, "shows_crystalline_order": false, "formation_energy_ev_per_atom": -0.17, "r2scan_gap_ev": 1.137, "r2scan_gap_without_tail_states_ev": 1.733, "hse06_gap_ev": 1.689, "hse06_gap_without_tail_states_ev": 2.321, "relaxation": {"converged": true, "steps": 16, "energy_change_ev": -2.274, "largest_force_left_ev_per_angstrom": 0.042}, "structure_from_the_learned_potential": {"cubic_cell_side_angstrom": 13.741, "positions_angstrom": {"Ge": [[6.819, 11.686, 5.261], [0.38, 7.318, 3.142], [1.054, 9.796, 8.844], [7.473, 9.771, 7.708], [6.425, 4.631, 13.224], [0.135, 5.447, 10.043], [6.117, 1.327, 4.631], [3.496, 6.598, 1.18], [0.268, 10.301, 5.407], [0.706, 11.382, 12.125]], "Se": [[6.873, 7.5, 8.064], [8.935, 4.858, 9.802], [1.619, 7.47, 9.81], [4.344, 0.832, 6.127], [1.653, 3.612, 10.145], [8.026, 13.683, 4.847], [1.149, 2.778, 6.821], [12.519, 10.436, 8.611], [12.556, 12.82, 11.877], [9.948, 10.748, 13.56], [12.385, 5.451, 8.203], [2.005, 6.061, 13.127], [11.505, 11.945, 1.128], [11.426, 12.916, 4.736], [6.543, 11.214, 12.743], [0.385, 2.641, 4.608], [4.354, 8.83, 1.125], [9.534, 5.482, 3.596], [12.632, 4.562, 1.695], [2.04, 4.946, 6.884], [12.11, 9.402, 6.534], [3.915, 0.755, 9.726], [2.165, 9.823, 6.75], [3.618, 9.33, 12.288], [10.23, 8.126, 9.806], [13.735, 12.674, 5.162], [12.823, 6.502, 4.966], [4.291, 4.512, 6.268], [8.458, 10.007, 5.577], [12.732, 6.877, 1.255], [0.621, 13.688, 1.25], [0.619, 2.258, 11.752], [6.208, 2.377, 12.513], [9.844, 3.171, 13.411], [8.496, 11.057, 9.428], [7.414, 0.809, 8.398], [0.713, 9.656, 3.156], [5.246, 4.998, 1.522], [5.274, 11.268, 3.483], [6.852, 3.58, 4.794], [9.055, 0.122, 11.562], [13.582, 9.203, 12.618], [5.164, 8.935, 3.441], [3.051, 1.899, 3.149], [8.113, 0.148, 1.172], [5.505, 5.93, 11.443], [10.769, 11.198, 3.262], [11.787, 2.928, 4.947], [5.298, 3.859, 8.299], [1.943, 1.901, 1.071], [8.716, 5.215, 13.594], [12.246, 5.564, 11.752], [5.357, 12.873, 10.876], [13.451, 0.601, 10.333], [8.718, 3.292, 3.383], [2.413, 6.103, 3.25], [5.507, 11.293, 7.455], [5.167, 1.096, 2.457], [7.036, 7.699, 11.668], [2.095, 11.435, 10.193], [2.033, 12.089, 0.263]], "Si": [[10.933, 5.952, 9.901], [5.277, 1.556, 8.078], [8.243, 1.563, 13.124], [11.741, 4.89, 3.781], [1.778, 8.086, 12.087], [6.741, 12.478, 9.078], [8.243, 7.027, 9.847], [8.386, 12.404, 13.185]]}}, "structure_relaxed_by_dft": {"cubic_cell_side_angstrom": 13.741, "positions_angstrom": {"Ge": [[6.337, 11.578, 5.193], [0.289, 7.281, 3.026], [1.072, 9.502, 8.693], [7.355, 9.818, 7.666], [6.457, 4.585, 13.238], [0.178, 5.45, 9.893], [6.146, 1.37, 4.817], [3.488, 6.657, 1.197], [0.212, 10.087, 5.396], [1.065, 11.359, 11.859]], "Se": [[7.129, 7.531, 8.115], [8.976, 5.077, 9.931], [1.831, 7.367, 9.857], [4.295, 0.82, 6.182], [1.687, 3.558, 10.08], [7.785, 13.375, 4.865], [0.856, 2.744, 6.632], [12.601, 10.335, 8.518], [12.804, 12.698, 11.623], [10.349, 10.916, 0.057], [12.294, 5.747, 8.203], [2.027, 6.05, 13.147], [11.764, 12.327, 1.267], [11.764, 12.925, 4.994], [7.05, 11.008, 12.587], [0.163, 2.417, 4.429], [3.918, 8.974, 1.301], [9.419, 5.732, 3.953], [12.267, 4.735, 1.515], [1.873, 4.872, 6.772], [12.006, 9.274, 6.531], [3.894, 0.524, 9.792], [2.057, 9.103, 6.571], [3.818, 9.226, 12.392], [10.26, 8.336, 10.245], [0.349, 12.447, 5.329], [12.807, 6.367, 4.847], [4.155, 4.54, 6.334], [7.799, 9.727, 5.349], [12.543, 7.044, 1.212], [1.248, 13.668, 1.018], [0.6, 2.321, 11.694], [6.179, 2.328, 12.524], [9.84, 3.153, 12.923], [8.64, 11.206, 9.102], [7.321, 0.914, 8.431], [0.411, 9.634, 3.103], [5.377, 5.207, 1.535], [4.354, 11.304, 3.93], [7.254, 3.362, 5.479], [9.26, 0.108, 11.54], [0.037, 9.288, 12.51], [4.057, 8.994, 3.976], [3.25, 2.371, 2.944], [8.236, 0.187, 1.133], [5.615, 5.87, 11.418], [10.935, 11.529, 3.404], [11.557, 2.739, 4.432], [5.119, 3.816, 8.352], [2.339, 2.023, 0.849], [8.715, 4.926, 0.235], [12.414, 5.573, 11.699], [5.639, 12.561, 11.16], [13.428, 0.65, 10.197], [8.112, 3.9, 3.265], [2.289, 6.002, 3.153], [5.438, 11.363, 7.611], [5.396, 1.357, 2.574], [6.95, 7.751, 11.862], [2.269, 11.195, 9.789], [2.556, 12.088, 13.602]], "Si": [[10.976, 6.172, 10.019], [5.104, 1.491, 8.228], [8.268, 1.537, 13.027], [11.526, 4.886, 3.666], [1.948, 8.084, 12.147], [6.782, 12.578, 9.179], [8.273, 7.238, 10.089], [8.683, 12.395, 13.232]]}}, "run_times": ["a learned potential's quench at 0.5 K/ps in LAMMPS, 4 melts to a run, 4 runs (400 atoms): 5,566 to 5,975 s each on 4 vCPUs (AMD EPYC).", "a learned potential's quench of 6 small cells in LAMMPS (79 atoms): 259 s on 4 vCPUs (AMD EPYC).", "r²SCAN-D3 relaxation, 6 runs (79 to 81 atoms): 252 to 713 s each on 16 vCPUs (AMD EPYC, Intel Xeon).", "r²SCAN-D3 single point, 6 runs (79 to 81 atoms): 9 to 46 s each on 16 vCPUs (AMD EPYC, Intel Xeon).", "HSE06 single point, 6 runs (79 to 81 atoms): 40 to 54 s each on 16 vCPUs (AMD EPYC, Intel Xeon)."]}